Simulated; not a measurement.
{"material": "P-3m1 HfSe₂(0001) on P312 SrGeTeO₆(0001)", "family": "junctions of semiconductors and insulators", "design": {"substrate": "SrGeTeO6", "film": "HfSe2", "fit": 1}, "method": "One abrupt interface between two stoichiometric slabs in vacuum, at 0 K, with the film strained to the substrate. Indices are on the axes of each space group's standard setting. Each crystal was relaxed beforehand in r²SCAN+rVV10 in VASP. The learned potential PET-MAD ranked its faces and endings, and with D3 chose the arrangement, and but for magnetic metals and some other magnets set the film's thinning and inner displacements and each slab's far face, which DFT holds as they are. r²SCAN+rVV10 in our DFT code (PAW, 480 eV, dipole correction) relaxed up to 6 Å on each side of the interface, and the same atoms of each slab alone, for up to three pairs of endings. The values are those of the pair with the highest work of separation less the cost of its two cuts, which is the potential's less what the bare slabs gain in DFT. Band edges are those of the unstrained bulk crystals in HSE06, plus any spin–orbit shift from r²SCAN in VASP, lined up by the atoms' potentials in each slab's middle, and followed to the interface along any field there.", "check_against_measurements": {"summary": "The valence offsets were compared with published measurements on 103 pairs, whatever face was measured, and the conduction offsets on 40, many of them derived from measured gaps. They were 0.91 and 0.93 eV off (root mean square). Half of the valence offsets were within 0.38 eV, but 19 missed by over 1 eV, and the worst by 3.9 eV. Sorted afterwards, those with a face that is said to be made neutral by a partly filled plane, or with a warning of a field, did no better than predicting no change, and those with a gap of over 6 eV were about 1.2 eV off. The work and the dipole are unchecked. About a fifth of the library was added after this comparison: most of its magnets, ordered alloys and semimetals, every crystal of over 24 atoms, and those with Pr, Nd or a noble gas.", "properties": {"valence offset": {"bar": "missed, with a mean error in a change of 0.92 eV, against a bar of 0.35 and 1.76 for predicting no change", "least_change_taken_as_resolved": "0.95 eV"}, "conduction offset": {"bar": "missed, with a mean error in a change of 0.70 eV, against a bar of 0.35 and 1.42 for predicting no change", "least_change_taken_as_resolved": "0.95 eV"}}}, "warnings": ["Nothing tests how far the two crystals would react in time, or whether this interface could be grown. Other faces, endings or oxygen contents can give very different values."], "caution": "Some of these results are doubtful; see the notes after them.", "substrate": {"formula": "SrGeTeO6", "space_group": "P312", "lattice_lengths_A": [5.067, 5.067, 5.397], "face": "(0001)", "cells_in_the_ending": 2, "outer_planes_before_relaxing": "Sr, O₆ at 1.6 Å, Ge₂Te₂ at 2.7 Å", "on_the_relaxed_bare_face": "each element's outermost atom lies at a depth of 0.0 Å for Sr, 1.1 Å for O, 2.2 Å for Te and 2.2 Å for Ge", "hse06_gap_eV": 5.25, "r2scan_rvv10_gap_without_spin_orbit_coupling_eV": 4.07, "spin_orbit_coupling_included": true, "bare_ionisation_energy_eV": 5.62, "bare_electron_affinity_eV": 0.37}, "film": {"formula": "HfSe2", "space_group": "P-3m1", "lattice_lengths_A": [3.755, 3.755, 6.19], "face": "(0001)", "cells_in_the_ending": 1, "outer_planes_before_relaxing": "Se, Hf at 1.6 Å", "on_the_relaxed_bare_face": "each element's outermost atom lies at a depth of 0.0 Å for Se and 1.5 Å for Hf", "note": "The lattice lengths are the unstrained crystal's, and the bare levels the strained film's.", "hse06_gap_eV": 1.0, "r2scan_rvv10_gap_without_spin_orbit_coupling_eV": 0.78, "spin_orbit_coupling_included": true, "bare_ionisation_energy_eV": 5.96, "bare_electron_affinity_eV": 4.96}, "fit": "7 cells of HfSe₂(0001) on 4 of SrGeTeO₆(0001), with [41-50] along [11-20], in 88.9 Å² and 228 atoms; the film is strained by +2.0% and +2.0% in the plane and −1.4% along its normal", "values": {"valence_offset_eV": 0.3, "conduction_offset_eV": -3.95, "work_of_separation_J_per_m2": 0.31, "shortest_distance_across_A": 3.15, "interface_dipole_eV": 0.64, "alignment": "straddling (type I), with the lower conduction edge in HfSe₂ and the higher valence edge in HfSe₂"}, "standard_errors": {}, "definitions": {"valence_offset_eV": "The film's valence edge less the substrate's.", "conduction_offset_eV": "The film's conduction edge less the substrate's.", "work_of_separation_J_per_m2": "The energy to part the interface into two relaxed slabs, with the film still strained.", "shortest_distance_across_A": "The shortest distance between an atom of the substrate and one of the film.", "interface_dipole_eV": "How far joining raises the film's levels against the substrate's, from where a common vacuum level puts them."}, "search": ["the learned potential PET-MAD, with D3's dispersion, relaxed 32 placings, and has a work of separation of 0.52 J/m² for this one", "SrGeTeO₆(0001) is made neutral by a partly filled outer plane, and ends, before relaxing and in 2 cells of its face, in Sr, O₆ at 1.6 Å, Ge₂Te₂ at 2.7 Å", "HfSe₂ ends, before relaxing and in one cell of its face, in Se, Hf at 1.6 Å"], "other_endings": [], "bonding": "shortest distance across 3.15 Å (Se–Sr, the film's atom first); contacts within 1.17 times their covalent radii and 0.7 Å of both atoms' shortest: Se–Sr 6.7 per nm² at 3.15–3.65 Å", "structure": {"cell_A": [[-10.134, 0.0, 0.0], [5.067, -8.777, 0.0], [0.0, 0.0, 60.48]], "symbols": "Sr O O O O O O Ge Te Ge Te O O O O O O Sr Sr O O O O O O Ge Te Ge Te O O O O O O Sr Sr O O O O O O Ge Te Ge Te O O O O O O Sr Sr O O O O O O Ge Te Ge Te O O O O O O Sr Sr O O O O O O Ge Te Ge Te O O O O O O Sr Sr O O O O O O Ge Te Ge Te O O O O O O Sr Sr O O O O O O Ge Te Ge Te O O O O O O Sr Sr O O O O O O Ge Te Ge Te O O O O O O Sr Se Hf Se Se Hf Se Se Hf Se Se Hf Se Se Hf Se Se Hf Se Se Hf Se Se Hf Se Se Hf Se Se Hf Se Se Hf Se Se Hf Se Se Hf Se Se Hf Se Se Hf Se Se Hf Se Se Hf Se Se Hf Se Se Hf Se Se Hf Se Se Hf Se Se Hf Se Se Hf Se Se Hf Se Se Hf Se Se Hf Se Se Hf Se Se Hf Se", "substrate_atoms": 144, "positions_from_the_learned_potential_A": [[-7.54, -4.41, 7.86], [-1.53, -6.02, 9.07], [0.65, -4.41, 9.09], [-1.53, -2.66, 9.03], [-6.58, -6.14, 9.01], [-4.59, -4.42, 8.98], [-4.14, -7.07, 9.06], [-2.54, -1.5, 10.11], [-0.03, -2.95, 10.17], [-5.05, -5.81, 10.15], [-2.5, -7.29, 10.1], [-0.98, -1.65, 11.23], [-0.6, -4.44, 11.23], [-3.45, -2.76, 11.21], [-3.5, -6.03, 11.19], [-5.7, -4.38, 11.2], [-6.01, -7.08, 11.21], [-7.6, -4.38, 12.85], [-2.53, -4.4, 12.85], [-1.56, -6.05, 14.47], [0.6, -4.4, 14.47], [-1.58, -2.71, 14.47], [-6.63, -6.05, 14.47], [-4.46, -4.4, 14.47], [-4.11, -7.1, 14.47], [-2.53, -1.46, 15.55], [0.0, -2.93, 15.55], [-5.07, -5.85, 15.55], [-2.53, -7.31, 15.55], [-0.98, -1.66, 16.62], [-0.6, -4.4, 16.62], [-3.49, -2.71, 16.62], [-3.51, -6.05, 16.62], [-5.67, -4.4, 16.62], [-6.02, -7.1, 16.62], [2.53, -4.39, 18.24], [-2.53, -4.39, 18.24], [-1.56, -6.05, 19.87], [0.6, -4.4, 19.87], [-1.58, -2.71, 19.87], [-6.63, -6.05, 19.87], [-4.46, -4.4, 19.87], [-4.11, -7.1, 19.87], [-2.53, -1.46, 20.94], [0.0, -2.93, 20.94], [-5.07, -5.85, 20.94], [-2.53, -7.31, 20.94], [-0.98, -1.66, 22.02], [-0.6, -4.4, 22.02], [-3.49, -2.71, 22.02], [-3.51, -6.05, 22.02], [-5.67, -4.4, 22.02], [-6.02, -7.1, 22.02], [2.53, -4.4, 23.68], [-2.53, -4.38, 23.68], [-1.55, -6.04, 25.26], [0.61, -4.38, 25.26], [-1.57, -2.72, 25.26], [3.49, -6.05, 25.26], [-4.47, -4.45, 25.24], [-4.14, -7.11, 25.27], [-2.52, -1.48, 26.35], [0.03, -2.88, 26.38], [-5.12, -5.88, 26.38], [-2.55, -7.32, 26.33], [-1.05, -1.72, 27.48], [-0.59, -4.41, 27.4], [-3.51, -2.71, 27.44], [-3.52, -6.02, 27.4], [-5.66, -4.42, 27.43], [-6.0, -7.14, 27.41], [-2.48, -4.39, 28.72], [-10.08, -0.02, 7.86], [-4.07, -1.63, 9.07], [-1.89, -0.03, 9.09], [1.0, -7.05, 9.03], [-9.12, -1.75, 9.01], [-7.13, -0.03, 8.98], [-6.67, -2.68, 9.06], [-0.01, -5.89, 10.11], [2.51, -7.33, 10.17], [-7.58, -1.42, 10.15], [-5.03, -2.91, 10.1], [1.56, -6.03, 11.23], [-3.13, -0.05, 11.23], [-0.92, -7.15, 11.21], [-6.03, -1.64, 11.19], [-3.17, -8.77, 11.2], [-8.54, -2.69, 11.21], [-5.07, -8.77, 12.85], [-5.07, -0.01, 12.85], [-4.09, -1.66, 14.47], [-1.93, -0.01, 14.47], [0.95, -7.1, 14.47], [-9.16, -1.66, 14.47], [-7.0, -0.01, 14.47], [-6.65, -2.71, 14.47], [0.0, -5.85, 15.55], [2.53, -7.31, 15.55], [-7.6, -1.46, 15.55], [-5.07, -2.93, 15.55], [1.56, -6.05, 16.62], [-3.14, -0.01, 16.62], [-0.95, -7.1, 16.62], [-6.04, -1.66, 16.62], [-8.21, -0.01, 16.62], [-8.55, -2.71, 16.62], [0.0, 0.0, 18.24], [-5.07, 0.0, 18.24], [-4.09, -1.66, 19.87], [-1.93, -0.01, 19.87], [0.95, -7.1, 19.87], [-9.16, -1.66, 19.87], [-7.0, -0.01, 19.87], [-6.65, -2.71, 19.87], [0.0, -5.85, 20.94], [2.53, -7.31, 20.94], [-7.6, -1.46, 20.94], [-5.07, -2.93, 20.94], [1.56, -6.05, 22.02], [-3.14, -0.01, 22.02], [-0.95, -7.1, 22.02], [-6.04, -1.66, 22.02], [-8.21, -0.01, 22.02], [-8.55, -2.71, 22.02], [5.03, -8.77, 23.68], [-5.05, -0.01, 23.68], [-4.08, -1.7, 25.26], [-1.95, -0.03, 25.28], [0.94, -7.11, 25.26], [-9.17, -1.6, 25.27], [-6.97, -0.02, 25.26], [-6.67, -2.7, 25.25], [0.04, -5.83, 26.33], [2.53, -7.31, 26.4], [-7.62, -1.46, 26.38], [-5.09, -2.98, 26.33], [1.5, -6.1, 27.47], [-3.21, -0.06, 27.41], [-0.99, -6.99, 27.45], [-6.02, -1.66, 27.39], [-8.1, -0.0, 27.48], [-8.52, -2.7, 27.41], [-0.12, -8.73, 28.71], [-1.38, -0.93, 52.62], [-2.82, -2.61, 51.1], [-3.55, -0.51, 49.59], [-1.37, -0.93, 46.48], [-2.82, -2.61, 44.97], [-3.54, -0.52, 43.44], [-1.37, -0.93, 40.38], [-2.82, -2.61, 38.86], [-3.54, -0.52, 37.34], [-1.34, -0.91, 34.22], [-2.78, -2.63, 32.81], [-3.51, -0.55, 31.26], [-2.83, -8.46, 52.62], [-9.34, -1.36, 51.1], [-5.0, -8.04, 49.59], [-2.82, -8.46, 46.48], [-9.34, -1.35, 44.97], [-4.99, -8.04, 43.44], [-2.82, -8.46, 40.38], [-9.34, -1.35, 38.86], [-4.99, -8.04, 37.34], [-2.83, -8.47, 34.23], [-9.35, -1.31, 32.64], [-4.99, -8.02, 31.14], [-5.72, -5.95, 52.62], [2.97, -7.63, 51.1], [2.24, -5.53, 49.59], [-5.72, -5.95, 46.48], [2.97, -7.62, 44.97], [2.25, -5.53, 43.44], [-5.72, -5.95, 40.38], [2.97, -7.62, 38.86], [2.25, -5.53, 37.34], [-5.72, -5.92, 34.22], [3.01, -7.58, 32.7], [2.24, -5.53, 31.14], [0.79, -7.2, 52.62], [-5.72, -0.1, 51.1], [-1.38, -6.78, 49.59], [0.8, -7.2, 46.48], [-5.72, -0.1, 44.97], [-1.37, -6.79, 43.44], [0.8, -7.2, 40.38], [-5.72, -0.1, 38.86], [-1.37, -6.79, 37.34], [0.81, -7.2, 34.22], [-5.72, -0.13, 32.78], [-1.37, -6.79, 31.18], [-2.1, -4.69, 52.62], [-3.55, -6.37, 51.1], [-4.27, -4.28, 49.59], [-2.1, -4.7, 46.48], [-3.54, -6.37, 44.97], [-4.27, -4.28, 43.44], [-2.1, -4.7, 40.38], [-3.54, -6.37, 38.86], [-4.27, -4.28, 37.34], [-2.07, -4.74, 34.23], [-3.58, -6.4, 32.72], [-4.29, -4.26, 31.25], [-5.0, -2.19, 52.62], [-6.44, -3.86, 51.1], [-7.17, -1.77, 49.59], [-4.99, -2.19, 46.48], [-6.44, -3.86, 44.97], [-7.16, -1.77, 43.44], [-4.99, -2.19, 40.38], [-6.44, -3.86, 38.86], [-7.16, -1.77, 37.34], [-5.01, -2.21, 34.25], [-6.5, -3.85, 32.69], [-7.14, -1.74, 31.15], [1.52, -3.44, 52.62], [0.07, -5.12, 51.1], [-0.65, -3.02, 49.59], [1.52, -3.44, 46.48], [0.08, -5.11, 44.97], [-0.65, -3.02, 43.44], [1.52, -3.44, 40.38], [0.08, -5.11, 38.86], [-0.65, -3.02, 37.34], [1.51, -3.41, 34.2], [0.13, -5.12, 32.71], [-0.67, -3.02, 31.18]], "relaxed_positions_A": [[-7.54, -4.41, 7.86], [-1.53, -6.02, 9.07], [0.65, -4.41, 9.09], [-1.53, -2.66, 9.03], [-6.58, -6.14, 9.01], [-4.59, -4.42, 8.98], [-4.14, -7.07, 9.06], [-2.54, -1.5, 10.11], [-0.03, -2.95, 10.17], [-5.05, -5.81, 10.15], [-2.5, -7.29, 10.1], [-0.98, -1.65, 11.23], [-0.6, -4.44, 11.23], [-3.45, -2.76, 11.21], [-3.5, -6.03, 11.19], [-5.7, -4.38, 11.2], [-6.01, -7.08, 11.21], [-7.6, -4.38, 12.85], [-2.53, -4.4, 12.85], [-1.56, -6.05, 14.47], [0.6, -4.4, 14.47], [-1.58, -2.71, 14.47], [-6.63, -6.05, 14.47], [-4.46, -4.4, 14.47], [-4.11, -7.1, 14.47], [-2.53, -1.46, 15.55], [0.0, -2.93, 15.55], [-5.07, -5.85, 15.55], [-2.53, -7.31, 15.55], [-0.98, -1.66, 16.62], [-0.6, -4.4, 16.62], [-3.49, -2.71, 16.62], [-3.51, -6.05, 16.62], [-5.67, -4.4, 16.62], [-6.02, -7.1, 16.62], [2.53, -4.39, 18.24], [-2.53, -4.39, 18.24], [-1.56, -6.05, 19.87], [0.6, -4.4, 19.87], [-1.58, -2.71, 19.87], [-6.63, -6.05, 19.87], [-4.46, -4.4, 19.87], [-4.11, -7.1, 19.87], [-2.53, -1.46, 20.94], [0.0, -2.93, 20.94], [-5.07, -5.85, 20.94], [-2.53, -7.31, 20.94], [-0.98, -1.66, 22.02], [-0.6, -4.4, 22.02], [-3.49, -2.71, 22.02], [-3.51, -6.05, 22.02], [-5.67, -4.4, 22.02], [-6.02, -7.1, 22.02], [2.53, -4.39, 23.65], [-2.53, -4.38, 23.65], [-1.56, -6.04, 25.28], [0.63, -4.38, 25.29], [-1.56, -2.73, 25.29], [3.47, -6.05, 25.29], [-4.47, -4.45, 25.26], [-4.15, -7.12, 25.28], [-2.51, -1.48, 26.35], [0.04, -2.88, 26.39], [-5.13, -5.88, 26.39], [-2.56, -7.32, 26.33], [-1.04, -1.74, 27.5], [-0.54, -4.4, 27.43], [-3.52, -2.7, 27.45], [-3.54, -6.06, 27.42], [-5.64, -4.42, 27.45], [-6.02, -7.13, 27.44], [-2.48, -4.4, 28.63], [-10.08, -0.02, 7.86], [-4.07, -1.63, 9.07], [-1.89, -0.03, 9.09], [1.0, -7.05, 9.03], [-9.12, -1.75, 9.01], [-7.13, -0.03, 8.98], [-6.67, -2.68, 9.06], [-0.01, -5.89, 10.11], [2.51, -7.33, 10.17], [-7.58, -1.42, 10.15], [-5.03, -2.91, 10.1], [1.56, -6.03, 11.23], [-3.13, -0.05, 11.23], [-0.92, -7.15, 11.21], [-6.03, -1.64, 11.19], [-3.17, -8.77, 11.2], [-8.54, -2.69, 11.21], [-5.07, -8.77, 12.85], [-5.07, -0.01, 12.85], [-4.09, -1.66, 14.47], [-1.93, -0.01, 14.47], [0.95, -7.1, 14.47], [-9.16, -1.66, 14.47], [-7.0, -0.01, 14.47], [-6.65, -2.71, 14.47], [0.0, -5.85, 15.55], [2.53, -7.31, 15.55], [-7.6, -1.46, 15.55], [-5.07, -2.93, 15.55], [1.56, -6.05, 16.62], [-3.14, -0.01, 16.62], [-0.95, -7.1, 16.62], [-6.04, -1.66, 16.62], [-8.21, -0.01, 16.62], [-8.55, -2.71, 16.62], [0.0, 0.0, 18.24], [-5.07, 0.0, 18.24], [-4.09, -1.66, 19.87], [-1.93, -0.01, 19.87], [0.95, -7.1, 19.87], [-9.16, -1.66, 19.87], [-7.0, -0.01, 19.87], [-6.65, -2.71, 19.87], [0.0, -5.85, 20.94], [2.53, -7.31, 20.94], [-7.6, -1.46, 20.94], [-5.07, -2.93, 20.94], [1.56, -6.05, 22.02], [-3.14, -0.01, 22.02], [-0.95, -7.1, 22.02], [-6.04, -1.66, 22.02], [-8.21, -0.01, 22.02], [-8.55, -2.71, 22.02], [5.04, -8.78, 23.65], [-5.05, -0.01, 23.65], [-4.08, -1.71, 25.28], [-1.95, -0.03, 25.3], [0.93, -7.12, 25.3], [-9.16, -1.59, 25.3], [-6.95, -0.01, 25.29], [-6.67, -2.7, 25.26], [0.04, -5.82, 26.33], [2.54, -7.32, 26.41], [-7.61, -1.46, 26.39], [-5.09, -2.98, 26.32], [1.49, -6.15, 27.5], [-3.17, -0.06, 27.43], [-1.03, -6.94, 27.48], [-6.03, -1.69, 27.41], [-8.06, 0.0, 27.5], [-8.52, -2.69, 27.44], [-0.11, -8.71, 28.61], [-1.38, -0.93, 52.57], [-2.82, -2.6, 51.06], [-3.55, -0.51, 49.54], [-1.37, -0.93, 46.44], [-2.82, -2.6, 44.92], [-3.54, -0.51, 43.4], [-1.37, -0.93, 40.33], [-2.82, -2.6, 38.81], [-3.54, -0.51, 37.29], [-1.34, -0.9, 34.18], [-2.79, -2.62, 32.76], [-3.52, -0.55, 31.21], [-2.83, -8.45, 52.57], [-9.34, -1.35, 51.06], [-5.0, -8.03, 49.54], [-2.82, -8.45, 46.44], [-9.33, -1.34, 44.92], [-4.99, -8.03, 43.4], [-2.82, -8.45, 40.33], [-9.33, -1.34, 38.81], [-4.99, -8.03, 37.29], [-2.84, -8.46, 34.19], [-9.34, -1.31, 32.58], [-4.99, -8.01, 31.08], [-5.72, -5.94, 52.57], [2.97, -7.62, 51.06], [2.24, -5.52, 49.54], [-5.72, -5.94, 46.44], [2.97, -7.61, 44.92], [2.25, -5.52, 43.4], [-5.72, -5.94, 40.33], [2.97, -7.61, 38.81], [2.25, -5.52, 37.29], [-5.72, -5.93, 34.18], [3.0, -7.58, 32.63], [2.25, -5.52, 31.09], [0.79, -7.19, 52.57], [-5.72, -0.09, 51.06], [-1.38, -6.78, 49.54], [0.8, -7.2, 46.44], [-5.71, -0.09, 44.92], [-1.37, -6.78, 43.4], [0.8, -7.2, 40.33], [-5.71, -0.09, 38.81], [-1.37, -6.78, 37.29], [0.82, -7.18, 34.18], [-5.71, -0.11, 32.74], [-1.37, -6.79, 31.14], [-2.1, -4.69, 52.57], [-3.54, -6.36, 51.06], [-4.27, -4.27, 49.54], [-2.1, -4.69, 46.44], [-3.54, -6.36, 44.92], [-4.26, -4.27, 43.4], [-2.1, -4.69, 40.33], [-3.54, -6.36, 38.81], [-4.26, -4.27, 37.29], [-2.07, -4.73, 34.2], [-3.57, -6.38, 32.67], [-4.29, -4.25, 31.2], [-5.0, -2.18, 52.57], [-6.44, -3.86, 51.06], [-7.17, -1.76, 49.54], [-4.99, -2.18, 46.44], [-6.44, -3.85, 44.92], [-7.16, -1.76, 43.4], [-4.99, -2.18, 40.33], [-6.44, -3.85, 38.81], [-7.16, -1.76, 37.29], [-5.01, -2.2, 34.22], [-6.49, -3.84, 32.64], [-7.14, -1.74, 31.11], [1.52, -3.43, 52.57], [0.08, -5.11, 51.06], [-0.65, -3.01, 49.54], [1.52, -3.43, 46.44], [0.08, -5.1, 44.92], [-0.64, -3.02, 43.4], [1.52, -3.43, 40.33], [0.08, -5.1, 38.81], [-0.64, -3.02, 37.29], [1.51, -3.4, 34.16], [0.11, -5.1, 32.64], [-0.67, -3.01, 31.13]], "largest_force_eV_per_A": 0.025}, "notes_on_the_results": {"warnings": ["SrGeTeO₆'s bare levels, and so the dipole, are those of its partly filled plane, and may be far from a real surface's. So may the line-up, where the crystals hardly bond."]}, "run_times": ["structure search with the learned potential PET-MAD and D3 (228 atoms): 503 s on 16 vCPUs (Intel Xeon).", "r²SCAN+rVV10 potentials and edges of a bulk crystal in our DFT code, 2 runs (3 to 9 atoms): 3 to 5 s each on 16 vCPUs (AMD EPYC).", "HSE06 band edges of a bulk crystal in our DFT code, 2 runs (3 to 9 atoms): 6 to 10 s each on 16 vCPUs (AMD EPYC).", "r²SCAN+rVV10 relaxation of a slab in our DFT code, 3 runs (84 to 228 atoms): 61 to 1,794 s each on 16 vCPUs (AMD EPYC, Intel Xeon).", "r²SCAN+rVV10 single point of a slab in our DFT code (228 atoms): 1,440 s on 60 vCPUs (Intel Xeon).", "r²SCAN+rVV10 single point of a slab in our DFT code, 2 runs (84 to 144 atoms): 164 to 233 s each on 16 vCPUs (AMD EPYC, Intel Xeon)."]}